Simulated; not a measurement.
{"formula": "La4Ag2In5", "space_group": "P2/m", "property": "magnetic ground state among collinear orders", "method": {"name": "r²SCAN", "program": "dft", "known_error": "On metals with no moment on V to Ni or in an f shell in our tests, it told rightly whether a magnet has a net moment or is an antiferromagnet in 4 of 7, gave moments to 7 of 18 that have no magnetic order, and made weak magnets' moments several times too large. Its competing phases and elements may have used any of our builds. Put on one zero, their energies agreed within 0.13 meV per atom in nine of ten, but about one magnetic run in fifty ended in another state."}, "notes": ["The moments are spins alone, and a site's is that within a sphere whose radius is about 0.4 of its atom's shortest bond.", "A label such as La1 counts that element's sites, in the structure's order.", "The polarisation is averaged over about 0.1 eV."], "caution": "Some of these results are doubtful; see the notes after them.", "values": {"magnetic_order": "ferromagnetic", "kind_of_order_is_decided_in_this_method": false, "net_moment_μB_per_formula_unit": 0.61, "magnetisation_T": 0.023, "site_moments_μB": {"La1": 0.06, "La2": 0.07}, "spin_polarisation_at_fermi_level_percent": 9, "list_of_orders": [{"order": "parallel spins", "energy_meV_per_magnetic_atom": 0}, {"order": "no moments", "energy_meV_per_magnetic_atom": 2.5}]}, "structure": {"cell": {"a": 8.036, "b": 3.692, "c": 10.418, "beta": 94.41}, "sites": [["La", "2m", 0.2314, 0, 0.5548], ["La", "2m", 0.3347, 0, 0.1201], ["Ag", "2n", 0.4413, 0.5, 0.367], ["In", "1b", 0, 0.5, 0], ["In", "2n", 0.0606, 0.5, 0.2952], ["In", "2n", 0.3026, 0.5, 0.8352]], "relaxed_in": "r²SCAN", "starting_structure": "a guess, made by putting other elements into a known structure and scaling its cell"}, "ground_state": {"method": "r²SCAN", "program": "dft", "energy_above_hull_meV_per_atom": 114}, "notes_on_the_results": {"notes": ["By their coarse meshes of k-points, the list's energies can be several meV off.", "The crystal's relaxation moved far from the starting structure.", "The magnetic order is undecided, since the lowest states are too close to rank with confidence. One of them has no moments, and the values are for another. DFT often gives a metal weak moments that the real one lacks, so this one's may not be real.", "No state is clearly lower than this one, of those found from seven collinear starts. The list's distances and energies, per La, are from rougher runs with fewer k-points, on the structure relaxed from parallel spins. With the full k-points, and relaxed only where that promised a gain, the best other state lies 1.2 meV per La higher. One rougher run, whose opposed spins are slight within the atomic spheres, ended 0.2 meV per La below parallel spins, and isn't counted among the other states."]}}